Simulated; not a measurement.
{"material": "R3m Sb₂TeSe₂(0001) on I-42m Zr₃GeO₈(001)", "family": "junctions of semiconductors and insulators", "design": {"substrate": "Zr3GeO8", "film": "Sb2TeSe2", "fit": 1}, "method": "One abrupt interface between two stoichiometric slabs in vacuum, at 0 K, with the film strained to the substrate. Indices are on the axes of each space group's standard setting. Each crystal was relaxed beforehand in r²SCAN+rVV10 in VASP. The learned potential PET-MAD ranked its faces and endings, and with D3 chose the arrangement, and but for magnetic metals and some other magnets set the film's thinning and inner displacements and each slab's far face, which DFT holds as they are. r²SCAN+rVV10 in our DFT code (PAW, 480 eV, dipole correction) relaxed up to 6 Å on each side of the interface, and the same atoms of each slab alone, for up to three pairs of endings. The values are those of the pair with the highest work of separation less the cost of its two cuts, which is the potential's less what the bare slabs gain in DFT. Band edges are those of the unstrained bulk crystals in HSE06, plus any spin–orbit shift, lined up by the atoms' potentials in each slab's middle, and followed to the interface along any field there. The spin–orbit shifts of Sb₂TeSe₂ are HSE06's own, on that build. They're how far the whole zone's edges move, against the mean potential, when the coupling is turned on. The spin–orbit shifts of Zr₃GeO₈ are from r²SCAN in VASP. A bare slab's levels follow its field only until a band edge reaches the Fermi level, but the dipole follows it all the way, as the joined cell's levels do.", "check_against_measurements": {"summary": "The valence offsets were compared with published measurements on 103 pairs, whatever face was measured, and the conduction offsets on 40, many of them derived from measured gaps. They were 0.91 and 0.93 eV off (root mean square). Half of the valence offsets were within 0.38 eV, but 19 missed by over 1 eV, and the worst by 3.9 eV. Sorted afterwards, those with a face that is said to be made neutral by a partly filled plane, or with a warning of a field, did no better than predicting no change, and those with a gap of over 6 eV were about 1.2 eV off. The work and the dipole are unchecked. About a fifth of the library was added after this comparison: most of its magnets, ordered alloys and semimetals, every crystal of over 24 atoms, and those with Pr, Nd or a noble gas.", "properties": {"valence offset": {"bar": "missed, with a mean error in a change of 0.92 eV, against a bar of 0.35 and 1.76 for predicting no change", "least_change_taken_as_resolved": "0.95 eV"}, "conduction offset": {"bar": "missed, with a mean error in a change of 0.70 eV, against a bar of 0.35 and 1.42 for predicting no change", "least_change_taken_as_resolved": "0.95 eV"}}}, "known_limit": "Our DFT code often warns that a k-mesh, which is shifted off Γ, lacks the crystal's symmetry. For 107 bulk crystals with that warning, the HSE06 gaps were within 0.1 eV of VASP's. Its effect on the slabs is untested.", "warnings": ["Nothing tests how far the two crystals would react in time, or whether this interface could be grown. Other faces, endings or oxygen contents can give very different values."], "caution": "Some of these results are doubtful; see the notes after them.", "substrate": {"formula": "Zr3GeO8", "space_group": "I-42m", "lattice_lengths_A": [5.009, 5.009, 10.454], "face": "(001)", "cells_in_the_ending": 1, "outer_planes_before_relaxing": "O₂, ZrGe at 0.9 Å, O₂ at 1.9 Å, O₂ at 2.6 Å", "on_the_relaxed_bare_face": "each element's outermost atom lies at a depth of 0.0 Å for O, 0.7 Å for Ge and 0.9 Å for Zr", "hse06_gap_eV": 5.72, "r2scan_rvv10_gap_without_spin_orbit_coupling_eV": 4.58, "spin_orbit_coupling_included": true, "bare_ionisation_energy_eV": 8.66, "bare_electron_affinity_eV": 2.94}, "film": {"formula": "Sb2TeSe2", "space_group": "R3m", "lattice_lengths_A": [4.113, 4.113, 29.757], "face": "(0001)", "cells_in_the_ending": 1, "outer_planes_before_relaxing": "Te, Sb at 1.8 Å", "on_the_relaxed_bare_face": "each element's outermost atom lies at a depth of 0.0 Å for Te, 1.7 Å for Sb and 3.6 Å for Se", "note": "The lattice lengths are the unstrained crystal's, and the bare levels the strained film's.", "hse06_gap_eV": 0.33, "r2scan_rvv10_gap_without_spin_orbit_coupling_eV": 0.57, "spin_orbit_coupling_included": true, "bare_ionisation_energy_eV": 4.9, "bare_electron_affinity_eV": 4.57}, "fit": "5 cells of Sb₂TeSe₂(0001) on 3 of Zr₃GeO₈(001), with [10-10] along [110], in 75.3 Å² and 219 atoms; the film is strained by +3.3% and −0.6% in the plane and −1.2% along its normal", "values": {"valence_offset_eV": 3.48, "conduction_offset_eV": -1.9, "work_of_separation_J_per_m2": 0.33, "shortest_distance_across_A": 3.27, "interface_dipole_eV": -0.2, "alignment": "straddling (type I), with the lower conduction edge in Sb₂TeSe₂ and the higher valence edge in Sb₂TeSe₂"}, "standard_errors": {"work_of_separation_J_per_m2": 0.01, "valence_offset_eV": 0.1, "conduction_offset_eV": 0.1, "interface_dipole_eV": 0.12}, "definitions": {"valence_offset_eV": "The film's valence edge less the substrate's.", "conduction_offset_eV": "The film's conduction edge less the substrate's.", "work_of_separation_J_per_m2": "The energy to part the interface into two relaxed slabs, with the film still strained.", "shortest_distance_across_A": "The shortest distance between an atom of the substrate and one of the film.", "interface_dipole_eV": "How far joining raises the film's levels against the substrate's, from where a common vacuum level puts them.", "standard_errors": "Rough allowances for tied endings, a field in a slab, charge in r²SCAN's bands or a semimetal's gap on the k-mesh. They aren't statistical, and leave out the method's own error."}, "search": ["the learned potential PET-MAD, with D3's dispersion, relaxed 32 placings of 2 pairs of endings, and has a work of separation of 0.37 J/m² for this one", "Zr₃GeO₈ ends, before relaxing and in one cell of its face, in O₂, ZrGe at 0.9 Å, O₂ at 1.9 Å, O₂ at 2.6 Å", "Sb₂TeSe₂ ends, before relaxing and in one cell of its face, in Te, Sb at 1.8 Å"], "other_endings": ["in the same DFT with Zr₃GeO₈ ending in O₂, Zr₂ at 1.0 Å, O₂ at 1.9 Å, O₂ at 2.6 Å, which ranks 0.01 J/m² behind: valence offset +3.47 eV, conduction offset −1.91 eV, dipole −0.34 eV and work of separation 0.32 J/m², with a bare ionisation energy of 8.79 eV for Zr₃GeO₈ and Te–O nearest across (its joined cell's furthest atom, of O, moved 0.35 Å; less sure, for a field in a slab and states deep in a bare slab's gap)", "another pair of endings ties with the first, in this ranking or in the potential's alone, so its values could have come first"], "bonding": "shortest distance across 3.27 Å (Te–O, the film's atom first); contacts within 1.17 times their covalent radii and 0.7 Å of both atoms' shortest: none", "structure": {"cell_A": [[5.009, 5.009, 0.0], [-10.018, 5.009, 0.0], [0.0, 0.0, 64.0]], "symbols": "O O Zr Zr O O O O Zr Ge O O O O Zr Zr O O O O Zr Ge O O O O Zr Zr O O O O Zr Ge O O O O Zr Zr O O O O Zr Ge O O O O Zr Zr O O O O Zr Ge O O O O Zr Zr O O O O Zr Ge O O O O Zr Zr O O O O Zr Ge O O O O Zr Zr O O O O Zr Ge O O O O Zr Zr O O O O Zr Ge O O O O Zr Zr O O O O Zr Ge O O O O Zr Zr O O O O Zr Ge O O O O Zr Zr O O O O Zr Ge O O Se Sb Se Sb Te Se Sb Se Sb Te Se Sb Se Sb Te Se Sb Se Sb Te Se Sb Se Sb Te Se Sb Se Sb Te Se Sb Se Sb Te Se Sb Se Sb Te Se Sb Se Sb Te Se Sb Se Sb Te Se Sb Se Sb Te Se Sb Se Sb Te Se Sb Se Sb Te Se Sb Se Sb Te Se Sb Se Sb Te", "substrate_atoms": 144, "positions_from_the_learned_potential_A": [[-3.85, 6.19, 7.35], [-6.18, 3.85, 7.35], [-5.01, 7.52, 8.3], [-2.51, 5.02, 8.3], [-1.5, 6.52, 9.2], [-3.51, 8.52, 9.19], [-3.94, 6.09, 10.02], [-6.08, 3.93, 10.02], [-2.51, 7.51, 10.91], [-5.01, 5.01, 10.93], [-3.93, 8.94, 11.84], [-1.08, 6.09, 11.84], [-6.53, 3.49, 12.59], [-3.49, 6.53, 12.59], [-2.5, 5.01, 13.54], [-5.01, 7.51, 13.54], [-4.02, 9.03, 14.49], [-0.99, 5.99, 14.49], [-6.44, 3.57, 15.22], [-3.57, 6.44, 15.22], [-5.01, 5.01, 16.15], [-2.5, 7.51, 16.15], [-1.44, 6.44, 17.09], [-3.57, 8.58, 17.09], [-4.02, 5.99, 17.81], [-5.99, 4.02, 17.81], [-5.01, 7.51, 18.77], [-2.5, 5.01, 18.77], [-1.52, 6.53, 19.72], [-3.49, 8.5, 19.72], [-3.94, 6.08, 20.44], [-6.08, 3.94, 20.44], [-2.5, 7.51, 21.38], [-5.01, 5.01, 21.38], [-3.94, 8.95, 22.32], [-1.07, 6.08, 22.32], [-6.54, 3.48, 23.09], [-3.48, 6.54, 23.08], [-2.52, 4.99, 23.99], [-5.01, 7.51, 23.99], [-4.1, 9.09, 24.91], [-1.03, 6.02, 24.91], [-6.51, 3.65, 25.87], [-3.66, 6.49, 25.84], [-5.07, 5.06, 26.55], [-2.58, 7.56, 26.79], [-1.42, 6.4, 27.52], [-3.75, 8.71, 27.52], [1.16, 1.18, 7.35], [3.84, 3.85, 7.35], [-0.0, 2.51, 8.3], [-7.52, 5.02, 8.3], [-6.51, 6.52, 9.2], [1.5, 3.51, 9.19], [1.07, 1.08, 10.02], [-6.08, 8.94, 10.02], [2.5, 2.51, 10.91], [-0.0, 0.0, 10.93], [1.08, 3.93, 11.84], [-6.09, 6.09, 11.84], [3.49, 3.49, 12.59], [1.52, 1.52, 12.59], [-7.51, 5.01, 13.54], [-0.0, 2.5, 13.54], [0.99, 4.02, 14.49], [-5.99, 5.99, 14.49], [3.57, 3.57, 15.22], [1.44, 1.44, 15.22], [0.0, 0.0, 16.15], [2.5, 2.5, 16.15], [-6.44, 6.44, 17.09], [1.44, 3.57, 17.09], [0.99, 0.99, 17.81], [4.02, 4.02, 17.81], [-0.0, 2.5, 18.77], [-7.51, 5.01, 18.77], [-6.53, 6.53, 19.72], [1.52, 3.49, 19.72], [1.07, 1.07, 20.44], [-6.08, 8.95, 20.44], [2.5, 2.5, 21.38], [0.0, 0.0, 21.38], [1.07, 3.94, 22.32], [-6.08, 6.08, 22.32], [3.48, 3.48, 23.08], [1.53, 1.53, 23.09], [-7.53, 4.99, 24.0], [-0.01, 2.5, 23.99], [0.91, 4.07, 24.91], [-6.04, 6.03, 24.91], [3.5, 3.65, 25.84], [1.35, 1.47, 25.86], [-0.08, 0.04, 26.55], [2.44, 2.55, 26.79], [-6.41, 6.42, 27.52], [1.27, 3.71, 27.52], [1.16, 6.19, 7.35], [-1.17, 3.85, 7.35], [-5.01, 2.51, 8.3], [2.5, 5.02, 8.3], [-1.5, 1.51, 9.2], [-3.51, 3.51, 9.19], [1.07, 6.09, 10.02], [-1.07, 3.93, 10.02], [-2.51, 2.51, 10.91], [-0.0, 5.01, 10.93], [-3.93, 3.93, 11.84], [-1.08, 1.08, 11.84], [-1.52, 3.49, 12.59], [1.52, 6.53, 12.59], [2.5, 5.01, 13.54], [0.0, 7.51, 13.54], [-4.02, 4.02, 14.49], [-0.99, 0.99, 14.49], [-1.44, 3.57, 15.22], [1.44, 6.44, 15.22], [-0.0, 5.01, 16.15], [-2.5, 2.5, 16.15], [-1.44, 1.44, 17.09], [-3.57, 3.57, 17.09], [0.99, 5.99, 17.81], [-0.99, 4.02, 17.81], [0.0, 7.51, 18.77], [2.5, 5.01, 18.77], [-1.52, 1.52, 19.72], [-3.49, 3.49, 19.72], [1.07, 6.08, 20.44], [-1.07, 3.94, 20.44], [-2.5, 2.5, 21.38], [-0.0, 5.01, 21.38], [-3.94, 3.94, 22.32], [-1.06, 1.07, 22.32], [-1.53, 3.48, 23.08], [1.53, 6.54, 23.09], [2.48, 4.99, 23.99], [0.0, 7.51, 23.99], [-4.1, 4.08, 24.9], [-1.04, 1.01, 24.92], [-1.5, 3.64, 25.84], [1.34, 6.49, 25.86], [-0.07, 5.05, 26.55], [-2.58, 2.56, 26.79], [-1.42, 1.4, 27.52], [-3.72, 3.73, 27.52], [-2.36, 1.76, 56.65], [-3.04, 4.09, 55.19], [-4.73, 2.39, 53.38], [-2.43, 1.69, 51.56], [0.89, 5.02, 49.81], [-4.74, 2.39, 46.85], [-2.41, 1.72, 45.37], [0.92, 5.04, 43.58], [0.24, 7.37, 41.76], [-2.45, 1.68, 40.01], [0.94, 5.06, 37.05], [-4.75, 2.39, 35.57], [-2.45, 1.69, 33.81], [-2.13, 8.01, 31.96], [0.2, 7.31, 30.26], [-5.37, 4.77, 56.65], [-6.04, 7.1, 55.19], [-7.74, 5.4, 53.38], [-5.43, 4.7, 51.56], [-2.11, 8.02, 49.81], [-7.75, 5.4, 46.85], [-5.41, 4.73, 45.37], [-2.09, 8.05, 43.58], [-7.77, 5.37, 41.76], [-5.45, 4.68, 40.01], [-2.07, 8.07, 37.05], [-7.75, 5.39, 35.57], [-5.47, 4.67, 33.8], [-0.12, 0.98, 31.95], [-7.84, 5.33, 30.26], [-1.36, 5.77, 56.65], [-2.04, 8.1, 55.19], [-3.73, 6.4, 53.38], [-1.43, 5.7, 51.56], [-3.11, 4.02, 49.81], [-3.74, 6.4, 46.85], [-1.41, 5.73, 45.37], [-3.09, 4.04, 43.58], [-3.76, 6.37, 41.76], [-1.44, 5.69, 40.01], [-3.07, 4.06, 37.05], [-3.74, 6.4, 35.57], [-1.42, 5.7, 33.79], [-6.15, 7.01, 31.93], [-3.84, 6.3, 30.22], [1.65, 2.76, 56.65], [0.97, 5.09, 55.19], [-0.73, 3.4, 53.38], [1.58, 2.7, 51.56], [-0.11, 1.01, 49.81], [-0.73, 3.39, 46.85], [1.6, 2.72, 45.37], [-0.09, 1.03, 43.58], [-0.76, 3.36, 41.76], [1.56, 2.68, 40.01], [-0.07, 1.06, 37.05], [-0.74, 3.39, 35.57], [1.57, 2.68, 33.81], [-3.13, 3.99, 31.93], [-0.84, 3.33, 30.23], [-4.36, 8.77, 56.65], [-0.03, 1.09, 55.19], [3.28, 4.4, 53.38], [-4.43, 8.71, 51.56], [-6.12, 7.02, 49.81], [3.27, 4.4, 46.85], [-4.41, 8.73, 45.37], [-6.1, 7.04, 43.58], [3.25, 4.37, 41.76], [-4.45, 8.69, 40.01], [-6.08, 7.07, 37.05], [3.27, 4.39, 35.57], [-4.44, 8.72, 33.79], [0.85, 5.01, 31.95], [3.21, 4.29, 30.23]], "relaxed_positions_A": [[-3.85, 6.19, 7.35], [-6.18, 3.85, 7.35], [-5.01, 7.52, 8.3], [-2.51, 5.02, 8.3], [-1.5, 6.52, 9.2], [-3.51, 8.52, 9.19], [-3.94, 6.09, 10.02], [-6.08, 3.93, 10.02], [-2.51, 7.51, 10.91], [-5.01, 5.01, 10.93], [-3.93, 8.94, 11.84], [-1.08, 6.09, 11.84], [-6.53, 3.49, 12.59], [-3.49, 6.53, 12.59], [-2.5, 5.01, 13.54], [-5.01, 7.51, 13.54], [-4.02, 9.03, 14.49], [-0.99, 5.99, 14.49], [-6.44, 3.57, 15.22], [-3.57, 6.44, 15.22], [-5.01, 5.01, 16.15], [-2.5, 7.51, 16.15], [-1.44, 6.44, 17.09], [-3.57, 8.58, 17.09], [-4.02, 5.99, 17.81], [-5.99, 4.02, 17.81], [-5.01, 7.51, 18.77], [-2.5, 5.01, 18.77], [-1.52, 6.53, 19.72], [-3.49, 8.5, 19.72], [-3.94, 6.08, 20.44], [-6.08, 3.94, 20.44], [-2.5, 7.51, 21.38], [-5.01, 5.01, 21.38], [-3.94, 8.95, 22.3], [-1.07, 6.08, 22.3], [-6.54, 3.48, 23.08], [-3.49, 6.53, 23.07], [-2.52, 5.0, 24.0], [-5.0, 7.52, 24.0], [-4.11, 9.1, 24.88], [-1.02, 6.02, 24.9], [-6.51, 3.65, 25.84], [-3.65, 6.5, 25.8], [-5.06, 5.07, 26.57], [-2.57, 7.56, 26.78], [-1.42, 6.39, 27.48], [-3.75, 8.72, 27.48], [1.16, 1.18, 7.35], [3.84, 3.85, 7.35], [-0.0, 2.51, 8.3], [-7.52, 5.02, 8.3], [-6.51, 6.52, 9.2], [1.5, 3.51, 9.19], [1.07, 1.08, 10.02], [-6.08, 8.94, 10.02], [2.5, 2.51, 10.91], [-0.0, 0.0, 10.93], [1.08, 3.93, 11.84], [-6.09, 6.09, 11.84], [3.49, 3.49, 12.59], [1.52, 1.52, 12.59], [-7.51, 5.01, 13.54], [0.0, 2.5, 13.54], [0.99, 4.02, 14.49], [-5.99, 5.99, 14.49], [3.57, 3.57, 15.22], [1.44, 1.44, 15.22], [0.0, 0.0, 16.15], [2.5, 2.5, 16.15], [-6.44, 6.44, 17.09], [1.44, 3.57, 17.09], [0.99, 0.99, 17.81], [4.02, 4.02, 17.81], [0.0, 2.5, 18.77], [-7.51, 5.01, 18.77], [-6.53, 6.53, 19.72], [1.52, 3.49, 19.72], [1.07, 1.07, 20.44], [-6.08, 8.95, 20.44], [2.5, 2.5, 21.38], [0.0, 0.0, 21.38], [1.07, 3.94, 22.3], [-6.08, 6.08, 22.3], [3.48, 3.49, 23.07], [1.52, 1.53, 23.08], [-7.53, 5.0, 24.01], [-0.0, 2.51, 24.0], [0.9, 4.09, 24.88], [-6.03, 6.02, 24.89], [3.5, 3.65, 25.81], [1.35, 1.48, 25.83], [-0.07, 0.04, 26.57], [2.44, 2.56, 26.78], [-6.4, 6.42, 27.48], [1.27, 3.71, 27.48], [1.16, 6.19, 7.35], [-1.17, 3.85, 7.35], [-5.01, 2.51, 8.3], [2.5, 5.02, 8.3], [-1.5, 1.51, 9.2], [-3.51, 3.51, 9.19], [1.07, 6.09, 10.02], [-1.07, 3.93, 10.02], [-2.51, 2.51, 10.91], [-0.0, 5.01, 10.93], [-3.93, 3.93, 11.84], [-1.08, 1.08, 11.84], [-1.52, 3.49, 12.59], [1.52, 6.53, 12.59], [2.5, 5.01, 13.54], [0.0, 7.51, 13.54], [-4.02, 4.02, 14.49], [-0.99, 0.99, 14.49], [-1.44, 3.57, 15.22], [1.44, 6.44, 15.22], [0.0, 5.01, 16.15], [-2.5, 2.5, 16.15], [-1.44, 1.44, 17.09], [-3.57, 3.57, 17.09], [0.99, 5.99, 17.81], [-0.99, 4.02, 17.81], [0.0, 7.51, 18.77], [2.5, 5.01, 18.77], [-1.52, 1.52, 19.72], [-3.49, 3.49, 19.72], [1.07, 6.08, 20.44], [-1.07, 3.94, 20.44], [-2.5, 2.5, 21.38], [0.0, 5.01, 21.38], [-3.94, 3.94, 22.3], [-1.07, 1.07, 22.3], [-1.53, 3.49, 23.07], [1.52, 6.54, 23.08], [2.49, 4.99, 24.0], [0.0, 7.52, 24.01], [-4.1, 4.1, 24.88], [-1.02, 1.01, 24.9], [-1.5, 3.64, 25.81], [1.34, 6.5, 25.83], [-0.07, 5.05, 26.57], [-2.57, 2.56, 26.78], [-1.42, 1.39, 27.48], [-3.72, 3.74, 27.48], [-2.34, 1.78, 56.64], [-3.02, 4.11, 55.17], [-4.71, 2.41, 53.36], [-2.41, 1.71, 51.54], [0.91, 5.04, 49.8], [-4.72, 2.41, 46.83], [-2.39, 1.74, 45.35], [0.93, 5.06, 43.57], [0.26, 7.39, 41.74], [-2.43, 1.7, 40.0], [0.95, 5.08, 37.03], [-4.73, 2.41, 35.55], [-2.44, 1.7, 33.76], [-2.13, 8.01, 31.98], [0.2, 7.3, 30.2], [-5.35, 4.78, 56.64], [-6.03, 7.12, 55.17], [-7.72, 5.42, 53.36], [-5.42, 4.72, 51.54], [-2.09, 8.04, 49.8], [-7.73, 5.42, 46.83], [-5.4, 4.74, 45.35], [-2.07, 8.06, 43.57], [-7.75, 5.39, 41.74], [-5.43, 4.7, 40.0], [-2.05, 8.09, 37.03], [-7.73, 5.41, 35.55], [-5.47, 4.67, 33.74], [-0.11, 0.98, 31.96], [-7.84, 5.33, 30.2], [-1.34, 5.79, 56.64], [-2.02, 8.12, 55.17], [-3.71, 6.42, 53.36], [-1.41, 5.72, 51.54], [-3.09, 4.03, 49.8], [-3.72, 6.42, 46.83], [-1.39, 5.75, 45.35], [-3.07, 4.06, 43.57], [-3.75, 6.39, 41.74], [-1.43, 5.7, 40.0], [-3.05, 4.08, 37.03], [-3.73, 6.41, 35.55], [-1.41, 5.71, 33.73], [-6.14, 7.01, 31.88], [-3.84, 6.3, 30.16], [1.66, 2.78, 56.64], [0.99, 5.11, 55.17], [-0.71, 3.41, 53.36], [1.6, 2.71, 51.54], [-0.09, 1.03, 49.8], [-0.72, 3.41, 46.83], [1.62, 2.74, 45.35], [-0.07, 1.05, 43.57], [-0.74, 3.38, 41.74], [1.58, 2.7, 40.0], [-0.05, 1.07, 37.03], [-0.72, 3.41, 35.55], [1.58, 2.69, 33.76], [-3.13, 3.99, 31.88], [-0.82, 3.35, 30.18], [-4.35, 8.79, 56.64], [-0.02, 1.1, 55.17], [3.3, 4.41, 53.36], [-4.41, 8.72, 51.54], [-6.1, 7.04, 49.8], [3.29, 4.41, 46.83], [-4.39, 8.75, 45.35], [-6.08, 7.06, 43.57], [3.27, 4.38, 41.74], [-4.43, 8.71, 40.0], [-6.06, 7.09, 37.03], [3.29, 4.41, 35.55], [-4.43, 8.73, 33.73], [0.86, 5.02, 31.96], [3.23, 4.31, 30.18]], "largest_force_eV_per_A": 0.037}, "notes_on_the_results": {"warnings": ["The slab of Sb₂TeSe₂ carries a field, by which its levels are put 0.67 eV lower at the interface than in its middle. The values are less sure for that.", "In the slab of Sb₂TeSe₂, the elements' potentials have shifted from the bulk's by amounts that differ by 0.27 eV, and their mean places its edges.", "Alone, the slab of Sb₂TeSe₂ has states deep in its gap, as a face that isn't fully reconstructed does. Its bare levels, the dipole and the work may therefore be far from a real surface's, and so may the line-up where the crystals hardly bond.", "Spin–orbit coupling may close or invert Sb₂TeSe₂'s gap, so its edges may be out by a few tenths of an eV.", "The comparison with measurements had no search of the whole zone, and took every spin–orbit shift from r²SCAN, so it doesn't test how the edges of Sb₂TeSe₂ are found here."]}, "run_times": ["structure search with the learned potential PET-MAD and D3 (219 atoms): 747 s on 16 vCPUs (AMD EPYC).", "r²SCAN+rVV10 potentials and edges of a bulk crystal in our DFT code, 2 runs (5 to 12 atoms): 6 to 9 s each on 16 vCPUs (AMD EPYC, Intel Xeon).", "HSE06 band edges of a bulk crystal in our DFT code, 2 runs (5 to 12 atoms): 13 to 21 s each on 16 vCPUs (AMD EPYC, Intel Xeon).", "r²SCAN+rVV10 relaxation of a slab in our DFT code, 5 runs (75 to 219 atoms): 179 to 3,023 s each on 16 vCPUs (AMD EPYC, Intel Xeon).", "r²SCAN+rVV10 single point of a slab in our DFT code, 5 runs (75 to 219 atoms): 83 to 1,051 s each on 16 vCPUs (AMD EPYC, Intel Xeon).", "HSE06 band edges of Zr₃GeO₈, at listed points and over the zone, in our DFT code (12 atoms): 20 s on 16 vCPUs (AMD EPYC).", "HSE06 band edges of Sb₂TeSe₂, at listed points and over the zone, in our DFT code (5 atoms): 22 s on 16 vCPUs (Intel Xeon).", "HSE06 band edges of Sb₂TeSe₂ over the zone, without and with spin–orbit coupling, each started from r²SCAN, in our DFT code (5 atoms): 251 s on 16 vCPUs (Intel Xeon)."]}